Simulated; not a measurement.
{"subject": "Diffusion of C along the Σ3 (112)[1-10] symmetric tilt boundary of Rh (fcc)", "series": ["Solutes and the host's own atoms diffusing along the Σ3 (112)[1-10] symmetric tilt boundary of Rh (fcc), in which the moving element changes", "Diffusion of C along grain boundaries of Rh (fcc), in which the boundary changes", "Diffusion of C along the Σ3 (112)[1-10] symmetric tilt boundary of metals, in which the host changes"], "method": "Plane-wave PAW r²SCAN, at a cutoff of 450 eV, with no spin–orbit coupling, zero-point energy, tunnelling or entropy. The periodic cell has 128 sites and one defect, 8.5 Å from its images. Its size is fixed, as are the atoms at its second boundary, 12.6 Å away. The perfect crystal's cell has 108 sites, and meshes that are about as dense. A learned potential proposed the defect's forms and the hops between them, some of several atoms at once, within about 4.5 Å of the boundary. An optimiser of ours then relaxed on r²SCAN's forces the forms that might be lowest, and the forms and saddles of the lowest routes, aiming at 0.03 eV/Å, on 5 k-points and with a Gaussian smearing of 0.25 eV. Those runs had no spin. Hops in which atoms pass from site to site in a ring round the cell were left out. Each relaxed hop was traced from end to end, in steps that move no atom by more than about 1 Å, so a short one may have no points but its ends and its top. No frequencies were calculated. Each energy is a single point on 33 k-points, with a search for lower electronic states, extrapolated from a smearing of 0.15 eV. There the program solves a few k-points and interpolates to the rest, and the search's trials take a coarser mesh. The other methods are such single points on r²SCAN's deciding structures, on 33 k-points, scaled to their own volume of Rh: PBEsol (390 eV, lengths × 0.9943) and RPBE (390 eV, lengths × 1.0142). Lengths, charges and moments are r²SCAN's. A route is a chain of hops that carries C on without end, at least partly along the named direction, and its migration barrier is its highest point over that defect's lowest form. Each activation energy counts from the lowest state in its own cell, so where the boundary binds the mover it can have a higher one than the crystal and still carry more. An activation energy adds the cost of forming that defect from the lowest state of C in the same cell, with the host's atoms taken from or given to the perfect crystal. C was made to travel only as an interstitial.", "known_errors": "In random cases without a gap, a second search, twice as hard and on another potential, changed the easiest direction's value by 0.03 eV on average (2% of the mean value), and by over 0.1 eV in 4 of 32, and the other direction's by 0.02 eV on average (1% of the mean value), and by over 0.1 eV in 3 of 32. In tests, mostly of metals' grain boundaries, a new search in a cell of about twice the area changed the easiest direction's value by 0.15 eV on average (8% of the mean value), and by over 0.1 eV in 7 of 12, and the other direction's by 0.13 eV on average (6% of the mean value), and by over 0.1 eV in 3 of 11. One ordered boundary or interface at 0 K isn't a real one, which is more disordered and has many routes.", "lab_check": "This sort missed its lab check, of activation energies in metals. Differences between guests in one metal were off by 0.41 eV, or 148% of their measured size. Differences between metals' self-diffusion were off by 0.50 eV, or 54% of their measured size. Most guests' measurements are of the triple product, which includes segregation, and were compared with the route's top over the guest in the perfect crystal. The median of three of our higher-energy boundaries stood for a polycrystal. Each was taken in its easiest direction, though a real polycrystal needs the harder ones too.", "clean_boundary": {"method": "r²SCAN", "crystal": "fcc", "sigma": 3, "disorientation_deg": 60.0, "energy_J_m2": 0.969, "excess_volume_A": 0.21, "work_of_separation_J_m2": 4.25, "roomiest_hole_radius_A": 2.03, "roomiest_hole_radius_in_the_bulk_A": 1.9, "repeat_in_coincidence_cells": 1, "found_by": "A search of 2,551 trials on interatomic potentials, ranked by the learned PET-MAD, varied the grains' slide, the boundary's number of atoms and its repeat, at the crystal's composition. r²SCAN relaxed the lowest candidates, and this is the lowest of those that ended soundly, or the simplest that ties with it."}, "in_the_perfect_crystal": [{"defect": "C on a site", "searched": {"PET-MAD": {"starts": 5, "forms": 1}, "r²SCAN": {"forms": 1}}, "forms": [{"form": "A", "C": {"neighbours_A": {"Rh": [1.96, 1.96, 1.96, 1.96, 2.0]}, "next_atom_beyond_those_A": 3.29, "Voronoi_volume_A3": 10.8, "from_the_nearest_Rh_site_A": 1.86, "Bader_charge_e": -0.52}, "over_the_lowest_form_eV": {"r²SCAN": 0.0}}], "lowest_form_over_the_lowest_state_of_C_here_eV": {"r²SCAN": 1.31, "PBEsol": 1.56, "RPBE": 1.27}}, {"defect": "C as an interstitial", "searched": {"PET-MAD": {"starts": 23, "forms": 2, "paths": 8}, "r²SCAN": {"forms": 2, "paths": 1}}, "forms": [{"form": "A", "C": {"neighbours_A": {"Rh": [2.0, 2.0, 2.0, 2.0, 2.0, 2.0]}, "next_atom_beyond_those_A": 3.34, "Voronoi_volume_A3": 8.0, "Bader_charge_e": -0.59}, "over_the_lowest_form_eV": {"r²SCAN": 0.0}}, {"form": "B", "C": {"neighbours_A": {"Rh": [1.86, 1.86, 1.86, 1.86]}, "next_atom_beyond_those_A": 3.18, "Voronoi_volume_A3": 9.7, "Bader_charge_e": -0.39}, "over_the_lowest_form_eV": {"r²SCAN": 1.24}}], "lowest_form_over_the_lowest_state_of_C_here_eV": {"r²SCAN": 0.0, "PBEsol": 0.0, "RPBE": 0.0}, "main_hops": [{"hop": 1, "between_forms": ["A", "B"], "atoms_that_move_A": [["C", 1.64]], "C_at_the_top": {"neighbours_A": {"Rh": [1.82, 1.82, 1.82]}, "next_atom_beyond_those_A": 2.25, "Voronoi_volume_A3": 9.2, "Bader_charge_e": -0.42}, "top_over_its_two_ends_eV": {"r²SCAN": [1.61, 0.37]}, "top_over_the_lowest_form_eV": {"r²SCAN": 1.61}}], "lowest_route_in_any_direction": {"hops_in_a_repeat": 2, "repeat_A": 2.69, "highest_hop": 1, "migration_barrier_eV": {"r²SCAN": 1.61, "PBEsol": 1.82, "RPBE": 1.54}}}], "at_the_boundary": [{"defect": "C on a site", "searched": {"PET-MAD": {"starts": 22, "forms": 7}, "r²SCAN": {"forms": 2}}, "forms": [{"form": "A", "C": {"height_A": 0.4, "neighbours_A": {"Rh": [2.11, 2.11, 2.11, 2.11, 2.13, 2.13]}, "next_atom_beyond_those_A": 2.88, "Voronoi_volume_A3": 10.7, "from_the_nearest_Rh_site_A": 1.86, "Bader_charge_e": -0.58}, "over_the_lowest_form_eV": {"r²SCAN": 0.0}}], "lowest_form_over_the_lowest_state_of_C_here_eV": {"r²SCAN": 1.1, "PBEsol": 1.24, "RPBE": 1.07}}, {"defect": "C as an interstitial", "searched": {"PET-MAD": {"starts": 68, "forms": 20, "paths": 376}, "r²SCAN": {"forms": 10, "paths": 13, "further_tops_looked_at": 36}}, "forms": [{"form": "A", "C": {"height_A": 0.38, "neighbours_A": {"Rh": [2.0, 2.05, 2.05, 2.05, 2.06, 2.54, 2.63, 2.63]}, "next_atom_beyond_those_A": 3.27, "Voronoi_volume_A3": 9.1, "Bader_charge_e": -0.56}, "over_the_lowest_form_eV": {"r²SCAN": 0.0}}, {"form": "B", "C": {"height_A": 0.72, "neighbours_A": {"Rh": [2.0, 2.0, 2.04, 2.04, 2.05]}, "next_atom_beyond_those_A": 2.56, "Voronoi_volume_A3": 9.2, "Bader_charge_e": -0.54}, "over_the_lowest_form_eV": {"r²SCAN": 0.08}}, {"form": "C", "C": {"height_A": 1.19, "neighbours_A": {"Rh": [1.97, 1.97, 1.98, 1.98, 2.02]}, "next_atom_beyond_those_A": 2.57, "Voronoi_volume_A3": 9.1, "Bader_charge_e": -0.54}, "over_the_lowest_form_eV": {"r²SCAN": 0.08}}, {"form": "D", "C": {"height_A": 0.14, "neighbours_A": {"Rh": [1.93, 1.95, 1.98, 2.04, 2.04]}, "next_atom_beyond_those_A": 3.21, "Voronoi_volume_A3": 10.0, "Bader_charge_e": -0.5}, "over_the_lowest_form_eV": {"r²SCAN": 0.3}}], "lowest_form_over_the_lowest_state_of_C_here_eV": {"r²SCAN": 0.0, "PBEsol": 0.0, "RPBE": 0.0}, "main_hops": [{"hop": 1, "between_forms": ["B", "A"], "atoms_that_move_A": [["C", 0.86]], "C_at_the_top": {"height_A": 0.72, "neighbours_A": {"Rh": [2.0, 2.0, 2.04, 2.04, 2.05]}, "next_atom_beyond_those_A": 2.56, "Voronoi_volume_A3": 9.2, "Bader_charge_e": -0.54}, "top": "Its higher end, as no barrier was found between the two.", "top_over_its_two_ends_eV": {"r²SCAN": [0.0, 0.08]}, "top_over_the_lowest_form_eV": {"r²SCAN": 0.08}}, {"hop": 2, "between_forms": ["B", "D"], "atoms_that_move_A": [["C", 1.48]], "C_at_the_top": {"height_A": 0.31, "neighbours_A": {"Rh": [1.91, 1.95, 1.96, 1.98]}, "next_atom_beyond_those_A": 2.63, "Voronoi_volume_A3": 9.9, "Bader_charge_e": -0.48}, "top_over_its_two_ends_eV": {"r²SCAN": [0.38, 0.16]}, "top_over_the_lowest_form_eV": {"r²SCAN": 0.47}}, {"hop": 3, "between_forms": ["A", "B"], "atoms_that_move_A": [["C", 2.73]], "C_at_the_top": {"height_A": 1.24, "neighbours_A": {"Rh": [1.84, 1.84, 1.86, 1.88]}, "next_atom_beyond_those_A": 3.12, "Voronoi_volume_A3": 10.0, "Bader_charge_e": -0.39}, "top_over_its_two_ends_eV": {"r²SCAN": [1.83, 1.75]}, "top_over_the_lowest_form_eV": {"r²SCAN": 1.83}}], "lowest_route_along_[1-10]": {"hops_in_a_repeat": 2, "repeat_A": {"[1-10]": 2.69, "[11-1]": 0.0}, "highest_hop": 2, "migration_barrier_eV": {"r²SCAN": 0.47, "PBEsol": 0.56, "RPBE": 0.43}}, "lowest_route_along_[11-1]": {"hops_in_a_repeat": 4, "repeat_A": {"[1-10]": 0.0, "[11-1]": 6.58}, "highest_hop": 3, "migration_barrier_eV": {"r²SCAN": 1.83, "PBEsol": 2.18, "RPBE": 1.65}}}], "result": {"in the perfect crystal": {"carried_in_r²SCAN_by": "C as an interstitial", "activation_energy_eV": {"r²SCAN": 1.61, "PBEsol": 1.82, "RPBE": 1.54}}, "along [1-10]": {"carried_in_r²SCAN_by": "C as an interstitial", "activation_energy_eV": {"r²SCAN": 0.47, "PBEsol": 0.56, "RPBE": 0.43}}, "along [11-1]": {"carried_in_r²SCAN_by": "C as an interstitial", "activation_energy_eV": {"r²SCAN": 1.83, "PBEsol": 2.18, "RPBE": 1.65}}, "segregation_energy_eV_negative_if_bound": {"r²SCAN": -0.46, "PBEsol": -0.55, "RPBE": -0.33}, "easiest_top_over_the_lowest_state_in_the_perfect_crystal_eV": {"r²SCAN": 0.01, "PBEsol": 0.01, "RPBE": 0.1}, "easiest_direction_less_the_perfect_crystal_eV": {"r²SCAN": -1.15, "PBEsol": -1.26, "RPBE": -1.11}, "agreement": "The methods agree on the sign. In r²SCAN, PBEsol and RPBE the activation energy is lower along the boundary. They span 0.15 eV, or 12% of the largest.", "with_the_segregation_energy_counted": {"about": "That difference plus the segregation energy is the change in the activation energy of the flux of C, while it's dilute and in equilibrium with the perfect crystal. A strongly bound one soon fills its sites, and then gains less.", "easiest_direction_less_the_perfect_crystal_eV": {"r²SCAN": -1.6, "PBEsol": -1.8, "RPBE": -1.44}, "agreement": "The methods agree on the sign. In r²SCAN, PBEsol and RPBE that flux has a lower activation energy along the boundary. They span 0.36 eV, or 20% of the largest."}, "log10_rates": {"about": "The common logarithm of (kT/h) exp(−E/kT), per second, with that activation energy as E. The prefactor is assumed, and entropies and correlation are left out, so it may be off by a few powers of ten.", "at_100_C": {"easiest direction": {"r²SCAN": 6.5, "PBEsol": 5.3, "RPBE": 7.1, "spread": 1.8}, "perfect crystal": {"r²SCAN": -8.9, "PBEsol": -11.7, "RPBE": -7.9, "spread": 3.8}}, "at_400_C": {"easiest direction": {"r²SCAN": 9.6, "PBEsol": 9.0, "RPBE": 9.9, "spread": 0.9}, "perfect crystal": {"r²SCAN": 1.1, "PBEsol": -0.5, "RPBE": 1.6, "spread": 2.1}}}}, "structures": {"of": "C as an interstitial, at the boundary, relaxed in r²SCAN", "cell_A": [[5.3749, 6.5829, 0.0], [-5.3749, 6.5829, 0.0], [0.0, 0.0, 25.2378]], "boundary_at_z_A": 12.62, "symbols": "Rh Rh Rh Rh Rh Rh Rh Rh Rh Rh Rh Rh Rh Rh Rh Rh Rh Rh Rh Rh Rh Rh Rh Rh Rh Rh Rh Rh Rh Rh Rh Rh Rh Rh Rh Rh Rh Rh Rh Rh Rh Rh Rh Rh Rh Rh Rh Rh Rh Rh Rh Rh Rh Rh Rh Rh Rh Rh Rh Rh Rh Rh Rh Rh Rh Rh Rh Rh Rh Rh Rh Rh Rh Rh Rh Rh Rh Rh Rh Rh Rh Rh Rh Rh Rh Rh Rh Rh Rh Rh Rh Rh Rh Rh Rh Rh Rh Rh Rh Rh Rh Rh Rh Rh Rh Rh Rh Rh Rh Rh Rh Rh Rh Rh Rh Rh Rh Rh Rh Rh Rh Rh Rh Rh Rh Rh Rh Rh C", "lowest_form_A": [[-2.02, 8.16, 0.53], [-0.67, 12.62, 1.35], [-2.02, 10.4, 1.97], [-2.02, 7.1, 23.27], [-0.67, 9.33, 23.89], [-2.02, 11.45, 24.7], [0.67, 1.58, 0.53], [2.02, 6.04, 1.35], [0.67, 3.81, 1.97], [0.67, 0.52, 23.27], [2.02, 2.74, 23.89], [0.67, 4.87, 24.7], [0.67, 8.16, 0.53], [2.02, 12.62, 1.35], [0.67, 10.4, 1.97], [0.67, 7.1, 23.27], [2.02, 9.33, 23.89], [0.67, 11.45, 24.7], [3.36, 8.16, 0.53], [4.7, 12.62, 1.35], [3.36, 10.4, 1.97], [3.36, 7.1, 23.27], [4.7, 9.33, 23.89], [3.36, 11.45, 24.7], [-0.67, 8.23, 2.81], [-2.02, 12.61, 3.64], [-0.67, 10.42, 4.32], [-2.02, 8.24, 5.14], [-0.67, 12.63, 5.94], [-2.02, 10.43, 6.65], [-0.67, 8.24, 7.46], [-2.02, 12.64, 8.26], [-0.67, 10.45, 8.95], [-2.02, 8.24, 9.78], [-0.68, 12.66, 10.64], [-1.99, 10.42, 11.24], [-0.7, 8.36, 12.09], [-0.67, 11.56, 13.16], [-2.04, 7.12, 13.97], [-0.68, 9.34, 14.61], [-2.02, 11.51, 15.46], [-0.68, 7.12, 16.27], [-2.01, 9.32, 16.97], [-0.67, 11.5, 17.78], [-2.02, 7.12, 18.58], [-0.67, 9.32, 19.29], [-2.02, 11.51, 20.1], [-0.67, 7.12, 20.91], [-2.01, 9.31, 21.6], [-0.67, 11.52, 22.43], [2.02, 1.65, 2.81], [0.67, 6.03, 3.64], [2.01, 3.84, 4.33], [0.67, 1.66, 5.14], [2.01, 6.05, 5.95], [0.67, 3.85, 6.66], [2.01, 1.65, 7.46], [0.67, 6.06, 8.27], [2.02, 3.87, 8.96], [0.67, 1.64, 9.79], [2.01, 6.09, 10.7], [0.67, 3.79, 11.23], [2.01, 1.72, 12.08], [2.05, 4.92, 13.17], [0.67, 0.53, 13.96], [2.01, 2.74, 14.62], [0.67, 4.9, 15.49], [2.01, 0.54, 16.27], [0.67, 2.72, 16.98], [2.02, 4.92, 17.78], [0.67, 0.53, 18.58], [2.02, 2.74, 19.3], [0.67, 4.93, 20.1], [2.02, 0.54, 20.91], [0.67, 2.72, 21.6], [2.02, 4.93, 22.43], [2.02, 8.23, 2.81], [0.67, 12.61, 3.64], [2.02, 10.42, 4.32], [0.67, 8.24, 5.14], [2.01, 12.63, 5.94], [0.67, 10.43, 6.65], [2.01, 8.24, 7.46], [0.67, 12.64, 8.27], [2.01, 10.45, 8.95], [0.67, 8.28, 9.78], [2.02, 12.66, 10.64], [0.67, 10.46, 11.25], [2.04, 8.36, 12.09], [2.01, 11.56, 13.16], [0.67, 7.16, 13.96], [2.02, 9.34, 14.61], [0.67, 11.5, 15.45], [2.02, 7.12, 16.26], [0.67, 9.31, 16.97], [2.01, 11.5, 17.78], [0.67, 7.12, 18.58], [2.01, 9.32, 19.29], [0.67, 11.51, 20.1], [2.02, 7.12, 20.91], [0.67, 9.3, 21.6], [2.02, 11.52, 22.43], [4.7, 8.23, 2.81], [3.36, 12.61, 3.64], [4.7, 10.42, 4.33], [3.36, 8.24, 5.14], [4.7, 12.63, 5.95], [3.36, 10.43, 6.65], [4.7, 8.24, 7.46], [3.36, 12.64, 8.26], [4.7, 10.45, 8.96], [3.36, 8.24, 9.78], [4.7, 12.67, 10.7], [3.33, 10.42, 11.24], [4.7, 8.3, 12.08], [4.66, 11.5, 13.17], [3.38, 7.12, 13.97], [4.71, 9.32, 14.62], [3.36, 11.51, 15.46], [4.7, 7.12, 16.27], [3.36, 9.32, 16.97], [4.7, 11.51, 17.78], [3.36, 7.12, 18.58], [4.7, 9.32, 19.3], [3.36, 11.51, 20.1], [4.7, 7.12, 20.91], [3.36, 9.31, 21.6], [4.7, 11.52, 22.43], [0.67, 6.13, 12.24]], "top_of_the_easiest_route_A": [[-2.02, 8.16, 0.53], [-0.67, 12.62, 1.35], [-2.02, 10.4, 1.97], [-2.02, 7.1, 23.27], [-0.67, 9.33, 23.89], [-2.02, 11.45, 24.7], [0.67, 1.58, 0.53], [2.02, 6.04, 1.35], [0.67, 3.81, 1.97], [0.67, 0.52, 23.27], [2.02, 2.74, 23.89], [0.67, 4.87, 24.7], [0.67, 8.16, 0.53], [2.02, 12.62, 1.35], [0.67, 10.4, 1.97], [0.67, 7.1, 23.27], [2.02, 9.33, 23.89], [0.67, 11.45, 24.7], [3.36, 8.16, 0.53], [4.7, 12.62, 1.35], [3.36, 10.4, 1.97], [3.36, 7.1, 23.27], [4.7, 9.33, 23.89], [3.36, 11.45, 24.7], [-0.67, 8.23, 2.81], [-2.01, 12.61, 3.64], [-0.67, 10.43, 4.32], [-2.01, 8.24, 5.14], [-0.67, 12.64, 5.94], [-2.01, 10.44, 6.65], [-0.67, 8.24, 7.46], [-2.0, 12.65, 8.27], [-0.66, 10.46, 8.94], [-2.0, 8.27, 9.77], [-0.67, 12.69, 10.66], [-2.0, 10.47, 11.22], [-0.67, 8.32, 12.09], [-0.69, 11.52, 13.17], [-1.99, 7.11, 13.99], [-0.68, 9.32, 14.61], [-2.02, 11.5, 15.45], [-0.68, 7.12, 16.27], [-2.02, 9.31, 16.98], [-0.68, 11.5, 17.79], [-2.02, 7.11, 18.58], [-0.68, 9.31, 19.3], [-2.02, 11.51, 20.1], [-0.68, 7.12, 20.91], [-2.02, 9.3, 21.6], [-0.68, 11.51, 22.43], [2.02, 1.65, 2.81], [0.68, 6.03, 3.64], [2.02, 3.84, 4.32], [0.68, 1.66, 5.14], [2.02, 6.05, 5.94], [0.68, 3.85, 6.64], [2.02, 1.67, 7.46], [0.68, 6.07, 8.27], [2.02, 3.88, 8.95], [0.67, 1.7, 9.78], [2.02, 6.1, 10.64], [0.67, 3.9, 11.22], [2.03, 1.88, 12.18], [2.02, 4.96, 13.16], [0.63, 0.56, 14.0], [2.02, 2.77, 14.67], [0.66, 4.92, 15.45], [2.0, 0.54, 16.28], [0.66, 2.73, 16.98], [2.01, 4.92, 17.78], [0.66, 0.53, 18.58], [2.01, 2.73, 19.3], [0.67, 4.92, 20.1], [2.01, 0.53, 20.91], [0.67, 2.72, 21.6], [2.01, 4.93, 22.43], [2.02, 8.23, 2.81], [0.67, 12.61, 3.64], [2.02, 10.43, 4.32], [0.68, 8.24, 5.14], [2.02, 12.64, 5.94], [0.68, 10.44, 6.64], [2.02, 8.25, 7.46], [0.68, 12.65, 8.25], [2.02, 10.46, 8.95], [0.67, 8.25, 9.79], [2.02, 12.63, 10.57], [0.66, 10.42, 11.25], [2.01, 8.32, 12.09], [2.06, 11.5, 13.16], [0.67, 7.1, 13.95], [2.0, 9.3, 14.65], [0.66, 11.48, 15.48], [2.01, 7.11, 16.28], [0.66, 9.3, 16.98], [2.01, 11.5, 17.78], [0.66, 7.11, 18.58], [2.01, 9.32, 19.3], [0.67, 11.51, 20.1], [2.01, 7.12, 20.91], [0.67, 9.3, 21.6], [2.01, 11.52, 22.43], [4.7, 8.23, 2.81], [3.36, 12.61, 3.64], [4.7, 10.43, 4.32], [3.36, 8.24, 5.14], [4.72, 12.64, 5.93], [3.37, 10.44, 6.64], [4.71, 8.25, 7.46], [3.37, 12.65, 8.24], [4.7, 10.46, 8.94], [3.36, 8.25, 9.78], [4.7, 12.68, 10.63], [3.39, 10.42, 11.23], [4.67, 8.35, 12.09], [4.71, 11.55, 13.16], [3.34, 7.1, 13.97], [4.68, 9.33, 14.62], [3.35, 11.49, 15.46], [4.68, 7.11, 16.29], [3.35, 9.31, 16.98], [4.7, 11.5, 17.78], [3.34, 7.11, 18.6], [4.69, 9.32, 19.3], [3.36, 11.51, 20.1], [4.7, 7.12, 20.91], [3.36, 9.3, 21.6], [4.7, 11.52, 22.43], [1.43, 0.02, 12.3]]}, "run_times": ["search for forms and paths on the learned potential PET-MAD, 21 runs (108 to 129 atoms): 2 to 2,678 s each on 8 vCPUs (AMD EPYC, Intel Xeon).", "search for forms and paths on the learned potential PET-MAD (129 atoms): 3,224 s on 16 vCPUs (Intel Xeon).", "r²SCAN relaxations of forms, paths and saddles in the DFT code, 55 runs (108 to 129 atoms): 134 to 6,209 s each on 8 vCPUs (AMD EPYC, Intel Xeon).", "r²SCAN single point, with a search for lower electronic states, in the DFT code, 7 runs (128 to 129 atoms): 43 to 67 s each on one H100.", "PBEsol stresses of the perfect crystal, for its lattice, in the DFT code (1 atoms): 6 s on 16 vCPUs (AMD EPYC).", "PBEsol single point, with a search for lower electronic states, in the DFT code, 5 runs (128 to 129 atoms): 20 to 27 s each on one H100.", "RPBE stresses of the perfect crystal, for its lattice, in the DFT code (1 atoms): 5 s on 16 vCPUs (AMD EPYC).", "RPBE single point, with a search for lower electronic states, in the DFT code, 5 runs (128 to 129 atoms): 23 to 29 s each on one H100.", "r²SCAN single point, with a search for lower electronic states, in the DFT code, 2 runs (108 to 128 atoms): 39 to 41 s each on one H200.", "r²SCAN single point, with a search for lower electronic states, in the DFT code, 4 runs (108 to 109 atoms): 342 to 767 s each on 16 vCPUs (AMD EPYC, Intel Xeon, Intel Xeon Platinum 8375C).", "PBEsol single point, with a search for lower electronic states, in the DFT code, 3 runs (108 to 109 atoms): 207 to 558 s each on 16 vCPUs (AMD EPYC 9755, Intel Xeon, Intel Xeon 6975P-C).", "RPBE single point, with a search for lower electronic states, in the DFT code, 3 runs (108 to 109 atoms): 138 to 260 s each on 16 vCPUs (AMD EPYC, AMD EPYC 9R45).", "PBEsol single point, with a search for lower electronic states, in the DFT code (108 atoms): 25 s on one H200.", "RPBE single point, with a search for lower electronic states, in the DFT code (108 atoms): 25 s on one H200."]}